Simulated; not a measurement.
{"formula": "LaY15O24", "space_group": "C2", "property": "Bader charges", "method": {"name": "r²SCAN, with Bader's analysis of the density", "program": "our DFT code", "known_error": "In our tests on over 100 crystals, our DFT code's and VASP's mean charges of an element differed by 0.01 e in the median, and by about 0.3 e at most, in perchlorates, where our DFT code's match a calculation with all the electrons."}, "notes": ["A Bader charge is not an oxidation state: in a salt it's usually smaller, and in an alloy it also counts how the atoms share the space.", "Our own script averages the atoms' charges, and gives any maximum of the density on a bond between two like atoms of a non-metal or metalloid to those atoms.", "The remaining notes are on the crystal's structure and ground state.", "The gap in r²SCAN is typically 20 to 30% too narrow, by our tests."], "structure": {"cell": {"a": 15.03, "b": 10.663, "c": 10.654, "beta": 134.82}, "sites": [["La", "2a", 0, 0.0006, 0], ["Y", "2a", 0, 0.5058, 0], ["Y", "2b", 0, 0.4396, 0.5], ["Y", "2b", 0, 0.9404, 0.5], ["Y", "4c", 0.0324, 0.7202, 0.2847], ["Y", "4c", 0.0342, 0.2244, 0.7833], ["Y", "4c", 0.2473, 0.2197, 0.745], ["Y", "4c", 0.2476, 0.4712, 0.5282], ["Y", "4c", 0.2491, 0.4733, 0.033], ["Y", "4c", 0.2486, 0.7244, 0.7482], ["O", "4c", 0.1087, 0.0923, 0.7068], ["O", "4c", 0.1094, 0.3534, 0.0115], ["O", "4c", 0.1092, 0.5925, 0.5117], ["O", "4c", 0.1159, 0.8459, 0.2209], ["O", "4c", 0.117, 0.3217, 0.4773], ["O", "4c", 0.1201, 0.6255, 0.981], ["O", "4c", 0.1195, 0.8224, 0.7605], ["O", "4c", 0.1243, 0.1264, 0.2712], ["O", "4c", 0.1506, 0.5792, 0.2806], ["O", "4c", 0.151, 0.8633, 0.5222], ["O", "4c", 0.1537, 0.3634, 0.7831], ["O", "4c", 0.158, 0.0887, 0.0239]], "relaxed_in": "r²SCAN", "starting_structure": "a guess, made by putting other elements into another crystal's structure, and relaxing or resizing it with learned potentials"}, "values": {"mean_charges_e": {"La": 2.09, "Y": 2.21, "O": -1.47}, "mean_basin_volumes_Å3": {"La": 19.1, "Y": 13.0, "O": 16.3}}, "ground_state": {"method": "r²SCAN", "program": "our DFT code", "energy_above_hull_meV_per_atom": 7, "magnetic_order": "none"}, "run_times": {"this_property": ["Our DFT code, r²SCAN single point with Bader charges (40 atoms, 4×4×4 k-mesh): 33 s on 16 vCPUs (AMD EPYC)."]}}